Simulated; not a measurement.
{"series": "The slip by 1/6[1 1 -2] on (1 1 1), in the glide set in zinc-blende BN, by biaxial strain", "what_changes": "the biaxial strain", "about": "These values are gathered from the members' own records, and the series may have further members that aren't given here. A pair of members is compared in the methods that have both. The methods disagree on it if two put it in opposite orders, each by more than any stated margin, and it's otherwise too close to tell if one is within that margin. Signs are counted likewise. A percentage is null where the mean size is within the margin. Agreement between methods doesn't show that they're right.", "quantities": [{"quantity": "the highest energy on the straight path, in mJ/m²", "methods_and_checks": [{"for": ["−2% of biaxial strain", "+2% of biaxial strain"], "about": "r²SCAN relaxed a member in the DFT code, with plane waves and PAW, and any other functional is a single point on that structure, scaled to its own volume but for HSE06 and TASK. The strain lies in the fault's plane, and the crystal is free along the normal. The energy of slip hasn't been checked against measurements. The effect of strain or of carriers hasn't been checked against measurements."}, {"for": ["none"], "about": "r²SCAN relaxed a member in the DFT code, with plane waves and PAW, and any other functional is a single point on that structure, scaled to its own volume but for HSE06 and TASK. The energy of slip hasn't been checked against measurements."}], "members": [{"member": "−2% of biaxial strain", "r2SCAN": 4140.0, "HSE06": 4274.0, "PBEsol": 4139.0, "LDA": 4338.0}, {"member": "none", "r2SCAN": 3567.0, "HSE06": 3695.0, "PBEsol": 3597.0, "LDA": 3775.0}, {"member": "+2% of biaxial strain", "r2SCAN": 3038.0, "HSE06": 3158.0, "PBEsol": 3092.0, "LDA": 3249.0}], "agreement": {"margin": 5.0, "all methods": {"on_each_member's_sign": {"agree": 3, "disagree": 0}, "on_each_pair's_order": {"agree": 3, "disagree": 0}}, "HSE06 against r2SCAN": {"on_each_member's_sign": {"agree": 3, "disagree": 0}, "on_each_pair's_order": {"agree": 3, "disagree": 0}, "mean_difference": 127.0, "mean_absolute_difference_as_percent_of_the_mean_size": 3.6, "mean_absolute_difference_in_changes_between_members_as_percent_of_their_mean_size": 1.3}, "PBEsol against r2SCAN": {"on_each_member's_sign": {"agree": 3, "disagree": 0}, "on_each_pair's_order": {"agree": 3, "disagree": 0}, "mean_difference": 27.7, "mean_absolute_difference_as_percent_of_the_mean_size": 0.8, "mean_absolute_difference_in_changes_between_members_as_percent_of_their_mean_size": 5.0}, "LDA against r2SCAN": {"on_each_member's_sign": {"agree": 3, "disagree": 0}, "on_each_pair's_order": {"agree": 3, "disagree": 0}, "mean_difference": 206.0, "mean_absolute_difference_as_percent_of_the_mean_size": 5.7, "mean_absolute_difference_in_changes_between_members_as_percent_of_their_mean_size": 1.2}}}]}